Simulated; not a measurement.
{"formula": "FrCeAuSe3", "space_group": "Cmcm", "property": "orbital make-up of the electronic states", "method": {"name": "r²SCAN+rVV10, with Löwdin's projections of the states", "program": "our DFT code", "known_error": "In our tests on 61 crystals, our DFT code and VASP agreed within 0.05 eV on a centre and 1 point on a share nine times in ten, but another choice of orbitals often changes a share by 10 to 60% of itself, and typically moves a centre by 0.1 eV, or by 0.3 for an early metal's d and 0.7 for a metal's p."}, "notes": ["Our DFT code projects the states on free atoms' orbitals, made orthogonal by Löwdin's method, and our own script averages over energy, so counts and shares are approximate.", "A shell's centre is the mean energy of the middle 80% of its filled states, over all its element's atoms, and its marks are the means around their 10% and 90% points. Its count includes its share of the bonds, so a formally empty shell has one too.", "Energies are from the valence-band top, and states are counted down to −12 eV, or −17 for Ce 5d and Se 4p. A shell may have gaps between its marks, so its centre is a mean and needn't be a level. Weight in a distant band can pull a mark far out, and the centre too.", "The shares of the highest filled and the lowest empty state are means over any states that are degenerate with them. Those within 0.3 eV can differ, since a flatter band nearby can outweigh that state.", "The rest of the states lies in shells that aren't named, such as most elements' outer s, or in no orbital, as between the atoms. Most metals' empty p shells aren't projected on, so their neighbours' counts and shares take in part of that weight.", "The d shell of Ce is wide enough to take in part of the neighbours' states, so its weight in the filled states can be too high.", "These states are calculated without spin–orbit coupling, which would split Au 5d, Ce 4f and Se 4p.", "The remaining notes are on the crystal's structure and ground state.", "Nearly all the compounds of Fr from which the hull is built are copies of like elements' compounds, so a missing competing phase is likelier than usual.", "r²SCAN leaves the 4f electron of trivalent Ce at the Fermi level, which can make an insulator a metal. A partly filled 4f shell has several states in r²SCAN, and a calculation can end in one that is up to 0.1 eV per atom above the lowest.", "With spin–orbit coupling a gap in r²SCAN+rVV10 is usually too narrow, so it needn't be nearer the real one than the gap without."], "caution": "The crystal's structure or ground state is in some doubt; see the notes after the results.", "values": {"filled_shells": {"Ce 5d": {"electrons_per_atom": 2.2, "centre_eV": null, "lower_mark_eV": null, "upper_mark_eV": -1.1}, "Ce 4f": {"electrons_per_atom": 1.1, "centre_eV": -0.79, "lower_mark_eV": -2.0, "upper_mark_eV": -0.3}, "Au 5d": {"electrons_per_atom": 9.6, "centre_eV": -3.58, "lower_mark_eV": -4.5, "upper_mark_eV": -1.0}, "Se 4p": {"electrons_per_atom": 4.6, "centre_eV": -2.16, "lower_mark_eV": -4.5, "upper_mark_eV": -0.5}}, "shares_within_0.3_eV_of_the_valence_band_top_percent": {"Se 4p": 54, "Au 5d": 22, "Ce 4f": 18, "Ce 5d": 3, "the rest": 3}, "shares_within_0.3_eV_of_the_conduction_band_bottom_percent": {"Ce 4f": 96, "Se 4p": 2, "Ce 5d": 1, "the rest": 1}, "shares_of_the_highest_filled_state_percent": {"Se 4p": 45, "Ce 4f": 34, "Au 5d": 19, "the rest": 1}, "shares_of_the_lowest_empty_state_percent": {"Ce 4f": 99, "the rest": 1}}, "structure": {"cell": {"a": 4.234, "b": 16.053, "c": 10.811}, "sites": [["Fr", "4c", 0, 0.2541, 0.25], ["Ce", "4a", 0, 0, 0], ["Au", "4c", 0, 0.542, 0.25], ["Se", "4c", 0, 0.9404, 0.25], ["Se", "8f", 0, 0.3809, 0.5427]], "relaxed_in": "r²SCAN+rVV10", "starting_structure": "a guess, made by putting other elements into another crystal's structure, with its cell estimated from like compounds, by learned potentials and a fit to DFT's volumes"}, "ground_state": {"method": "r²SCAN+rVV10", "program": "our DFT code", "energy_above_hull_meV_per_atom": 0, "magnetic_order": "none"}, "notes_on_the_results": {"notes": ["Part of Ce 5d lies far down, among the s bands, which pull its lower mark down to −11.2 eV, and can pull its centre too, which comes out at −3.30 eV, so neither is given as a value.", "The remaining notes are on the crystal's structure and ground state.", "At its size, the gap in r²SCAN+rVV10 is typically 20 to 40% too narrow, by our tests, and can be under half the real one.", "Its Ce comes out tetravalent, with no moment, which is doubtful in a compound without N, O, F or Cl: in our tests Ce was trivalent in all 30 such compounds that had a gap and a measured structure, though most of their formulas ask for that. So the real crystal, if it exists, may have moments on Ce, and then a narrower gap or none, whatever the method's usual error."]}, "run_times": {"this_property": ["Our DFT code, r²SCAN+rVV10 single point with density of states (12 atoms, 147 k-points, 980-point k-mesh for the density of states): 1.7 min on 16 vCPUs (Intel Xeon)."]}}